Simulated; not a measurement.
{"series": "Thermal ALD on β-Mo₂N(001) with (CH3)3CNH2", "what_changes": "the metal's precursor", "about": "These values are gathered from the members' own records, and the series may have further members that aren't given here. A pair of members is compared in the methods that have both. The methods disagree on it if two put it in opposite orders, each by more than any stated margin, and it's otherwise too close to tell if one is within that margin. Signs are counted likewise. A percentage is null where the mean size is within the margin. Agreement between methods doesn't show that they're right.", "quantities": [{"quantity": "the lowest temperature at which the film grows, limited or not, in K", "methods_and_checks": ["Our own mean-field simulations of thermal ALD on one face of the film, every 25 °C from 50 to 650 °C, with rate constants from plane-wave DFT: rev-vdW-DF2's structures and vibrations, and each functional's single points. Doses are 10 Pa of the precursor for 2 s and 100 Pa of each co-reactant for 10 s. optB88-vdW is close kin to rev-vdW-DF2, and RPBE has no dispersion, which can give a molecule a false barrier to landing. The model has only the film's own surface and buries free carbon only where a quantity says so, so it can miss the decomposition that ends a real window. It assumes that by-products never return, so that an uphill cycle can run, that a dose of Si or B limits itself, and that just one layer of a compound film can react in a cycle, and mixes freely. It also assumes that H and a co-reactant's own species don't crowd the precursor's, though in DFT's layers they do. Many windows rest on that, so a note gives rev-vdW-DF2's value with shared crowding where it differs. Each cycle has its own list of steps, whose choice can change a carbon-bearing precursor's growth hundreds of times, and decide whether there is any. A full layer can jam, since a step's products need their whole size in it, which can give a false lack of growth. Growth can be very sensitive to those sizes: making one residue 7% smaller cut one cycle's a hundredfold, and giving fragments that differ only in H their own sizes, in place of one, moved some onsets by over 200 K, in several functionals alike. Growth counts as the film's where it's near its composition, the precursor doesn't go on depositing with its residues, and no one foreign solid stays favoured, with over one atom a nm² of its foreign elements on the face, through all the doses (in unlimited growth, the precursor's) of the last cycle, or of most of the last ones where they swing. One usually is after some dose, so a real film may be impure. Growth doesn't count as self-limited where a longer dose of the precursor, or of a co-reactant with Al or Zn, was found to raise the deposit steeply, to several layers. All four functionals put every checked deposition from a halide, a carbonyl or RuO4 too far uphill, by about half of its enthalpy's mean size, so a lack of growth, or etching, may be false even where they agree. This model missed our pass mark against published processes (70% of each outcome right, and temperatures within 50 K, better than guessing their median and 75% in order). So did an earlier version, whose cases guided its changes. It ran at its own doses, on flat faces, and is fitted to no case, but wasn't built blind to any. Growth counted, self-limited or not, at any temperature that the paper tried, unless one foreign solid stayed favoured. The figures are rev-vdW-DF2's. Its new cases are too few for a pass. Of 6 processes that grew the metal, it grew it in 3, but all of those are just old cases with one more dose. In 6 that grew an oxide or a nitride, it grew no metal, but nothing else either. For 7 precursors, its temperatures of decomposition were a mean 219 K from the published ones (42% of the absolute temperature; +162 K with its sign), or 120 K (23%; +40 K) if their carbon can become graphite, against 85 K for guessing their median. Many of the published ones are only upper bounds, and one is disputed. On the old cases, which are no test of the changes, it grew the metal in 19 of the 24 that did (RPBE in 4, and rev-vdW-DF2 in 2 if every adsorbate crowds every other), and wrongly in 3 of the 11 that didn't. It was off by 78 K (16%; +58 K) in 18 lowest reported temperatures of growth, against 47 K for guessing, and by 267 K (50%; +255 K) in 8 of decomposition, or 126 K (24%; +37 K) with graphite, against 86 K. Temperatures outside 50 to 650 °C count as those ends, and without graphite 9 of the 15 precursors didn't decompose below 650 °C. Most of the processes that grew the metal burn the ligands of Ru, Rh or Ir, and none confirms the model's growth from a chloride, or of a silicide or an aluminide. The model also missed our pass mark on published processes for Co, Cu, Ni, Pt, W and four nitrides, with no silicide or aluminide among them. They were listed beforehand, but the model was then changed after runs on closely related cycles, and a few weren't calculated. In rev-vdW-DF2 it grew the metal in 13 of 15 that did (7 if every adsorbate crowds every other, and 4 in RPBE), though two of those were only a Cu precursor's own decomposition. The count stayed at 13 until more of nitrogen's steps were added, which made it 14, but that came after these results had been seen, so the gain is no test. It grew the metal in just 2 of 12 more that had been set aside as poorer tests. It grew a conducting nitride in 2 of 10 that did, and only from 450 °C. Of 28 that gave an oxide, another nitride or nothing, it wrongly grew the conductor in 11 (4 with that crowding), and nothing in 14. With O₂ or O₃ as the only co-reactant, all 12 processes of Co, Cu, Ni and W really gave oxides, but it gave the metal in 7. It was off by a mean 122 K (23% of the absolute temperature; +89 K with its sign) in 11 lowest reported temperatures of growth, most of all on the nitrides, against 79 K for guessing their median. In 11 temperatures of decomposition, many only bounds and none on Cu or Ni, it was off by 264 K (51%; +264 K), or 135 K (26%; +84 K) with graphite, against 66 K. Those figures count as 650 °C the 2 that didn't grow below that, and the 7 that didn't decompose (1 with graphite)."], "members": [{"member": "Mo((CH3)3CN)2(N(CH3)2)2", "note": "None up to 923 K in rev-vdW-DF2, r²SCAN+rVV10, optB88-vdW and RPBE. On a nitride the model has only some of the states through which a real cycle may run, and the metal has to lose its halogens and organic ligands before it joins the film. That can decide the outcome, so a lack of growth may be false. The precursor's carbon has no sink in the model's main runs, so any that stays shuts the face, and limits the growth by assumption. A lack of deposition by the precursor alone, or a window's upper end, is therefore no sign that it's stable. In the other limit, if its carbon can also become graphite with no barrier, which may be too easy, the precursor alone first goes on depositing at 425 °C in rev-vdW-DF2. Only bare C atoms and chains become graphite, so any other fragments can jam the face, and delay that by over 100 K. Near or below the simulated amounts of C*, DFT's layers rebuild the face or react, so their saturation is unsure, and a real face may go on reacting."}, {"member": "Mo(C6H6)2", "note": "None up to 923 K in rev-vdW-DF2, r²SCAN+rVV10, optB88-vdW and RPBE. On a nitride the model has only some of the states through which a real cycle may run, and the metal has to lose its halogens and organic ligands before it joins the film. That can decide the outcome, so a lack of growth may be false. The precursor's carbon has no sink in the model's main runs, so any that stays shuts the face, and limits the growth by assumption. A lack of deposition by the precursor alone, or a window's upper end, is therefore no sign that it's stable. In the other limit, if its carbon can also become graphite with no barrier, which may be too easy, the precursor alone first goes on depositing at 350 °C in rev-vdW-DF2. Only bare C atoms and chains become graphite, so any other fragments can jam the face, and delay that by over 100 K. "}, {"member": "Mo(CO)6", "note": "None up to 923 K in rev-vdW-DF2, r²SCAN+rVV10, optB88-vdW and RPBE. On a nitride the model has only some of the states through which a real cycle may run, and the metal has to lose its halogens and organic ligands before it joins the film. That can decide the outcome, so a lack of growth may be false. In rev-vdW-DF2 a deposit of another composition grows at 225 to 625 °C, which doesn't count as the film. At 225 °C the solids gain 0 N for each Mo. Any metal from the precursor by itself grows at this compound face's rates, though it would soon cover the face, so such growth may be false. The precursor's carbon has no sink in the model's main runs, so any that stays shuts the face, and limits the growth by assumption. A lack of deposition by the precursor alone, or a window's upper end, is therefore no sign that it's stable. In the other limit, if its carbon can also become graphite with no barrier, which may be too easy, the precursor alone first goes on depositing at 225 °C in rev-vdW-DF2. Only bare C atoms and chains become graphite, so any other fragments can jam the face, and delay that by over 100 K."}, {"member": "Mo(N(CH3)2)4", "note": "None up to 923 K in rev-vdW-DF2, r²SCAN+rVV10, optB88-vdW and RPBE. On a nitride the model has only some of the states through which a real cycle may run, and the metal has to lose its halogens and organic ligands before it joins the film. That can decide the outcome, so a lack of growth may be false. The precursor's carbon has no sink in the model's main runs, so any that stays shuts the face, and limits the growth by assumption. A lack of deposition by the precursor alone, or a window's upper end, is therefore no sign that it's stable. In the other limit, if its carbon can also become graphite with no barrier, which may be too easy, the precursor alone first goes on depositing at 300 °C in rev-vdW-DF2. Only bare C atoms and chains become graphite, so any other fragments can jam the face, and delay that by over 100 K. Near or below the simulated amounts of C*, DFT's layers rebuild the face or react, so their saturation is unsure, and a real face may go on reacting."}, {"member": "Mo(PF3)6", "note": "None up to 923 K in rev-vdW-DF2, r²SCAN+rVV10, optB88-vdW and RPBE. On a nitride the model has only some of the states through which a real cycle may run, and the metal has to lose its halogens and organic ligands before it joins the film. That can decide the outcome, so a lack of growth may be false."}, {"member": "MoBr4", "note": "None up to 923 K in rev-vdW-DF2, r²SCAN+rVV10, optB88-vdW and RPBE. On a nitride the model has only some of the states through which a real cycle may run, and the metal has to lose its halogens and organic ligands before it joins the film. That can decide the outcome, so a lack of growth may be false. In rev-vdW-DF2 a deposit of another composition grows at 350 to 650 °C, which doesn't count as the film. At 350 °C the solids gain 0 N for each Mo. Any metal from the precursor by itself grows at this compound face's rates, though it would soon cover the face, so such growth may be false."}, {"member": "MoCl4", "note": "None up to 923 K in rev-vdW-DF2, r²SCAN+rVV10, optB88-vdW and RPBE. On a nitride the model has only some of the states through which a real cycle may run, and the metal has to lose its halogens and organic ligands before it joins the film. That can decide the outcome, so a lack of growth may be false."}, {"member": "MoCl5", "note": "None up to 923 K in rev-vdW-DF2, r²SCAN+rVV10, optB88-vdW and RPBE. On a nitride the model has only some of the states through which a real cycle may run, and the metal has to lose its halogens and organic ligands before it joins the film. That can decide the outcome, so a lack of growth may be false."}, {"member": "MoF5", "note": "None up to 923 K in rev-vdW-DF2, r²SCAN+rVV10, optB88-vdW and RPBE. On a nitride the model has only some of the states through which a real cycle may run, and the metal has to lose its halogens and organic ligands before it joins the film. That can decide the outcome, so a lack of growth may be false. Any metal from the precursor by itself grows at this compound face's rates, though it would soon cover the face, so such growth may be false. MoF4 leaves as fast as its vapour pressure in the model allows at 225 to 300 °C in r²SCAN+rVV10; 200 to 250 °C in optB88-vdW. That rate is an upper bound, and the pressure can be several powers of ten off, so any etching, onset or end of growth there is unsure."}, {"member": "MoF6", "note": "None up to 923 K in rev-vdW-DF2, r²SCAN+rVV10, optB88-vdW and RPBE. On a nitride the model has only some of the states through which a real cycle may run, and the metal has to lose its halogens and organic ligands before it joins the film. That can decide the outcome, so a lack of growth may be false."}, {"member": "MoH2Cp2", "note": "None up to 923 K in rev-vdW-DF2, r²SCAN+rVV10, optB88-vdW and RPBE. On a nitride the model has only some of the states through which a real cycle may run, and the metal has to lose its halogens and organic ligands before it joins the film. That can decide the outcome, so a lack of growth may be false. As the precursor lands, a ligand already lets go of much of its hold on the metal, so its binding includes that, and its first barriers aren't those of the whole molecule. Whether a search finds such a form is partly chance, and can make similar precursors' binding differ by over 2 eV. The precursor's carbon has no sink in the model's main runs, so any that stays shuts the face, and limits the growth by assumption. A lack of deposition by the precursor alone, or a window's upper end, is therefore no sign that it's stable. In the other limit, if its carbon can also become graphite with no barrier, which may be too easy, the precursor alone first goes on depositing at 300 °C in rev-vdW-DF2. Only bare C atoms and chains become graphite, so any other fragments can jam the face, and delay that by over 100 K."}, {"member": "MoI4", "note": "None up to 923 K in rev-vdW-DF2, r²SCAN+rVV10, optB88-vdW and RPBE. On a nitride the model has only some of the states through which a real cycle may run, and the metal has to lose its halogens and organic ligands before it joins the film. That can decide the outcome, so a lack of growth may be false. In rev-vdW-DF2 a deposit of another composition grows at 275 to 650 °C, which doesn't count as the film. At 275 °C the solids gain 0 N for each Mo. Any metal from the precursor by itself grows at this compound face's rates, though it would soon cover the face, so such growth may be false. MoI3 leaves as fast as its vapour pressure in the model allows at 400 to 450 °C in rev-vdW-DF2; 425 to 575 °C in r²SCAN+rVV10; 425 to 500 °C in optB88-vdW. That rate is an upper bound, and the pressure can be several powers of ten off, so any etching, onset or end of growth there is unsure. In rev-vdW-DF2 MoI4's dose is over 10,000 times its vapour pressure at 50 to 75 °C, so it would probably just condense there. The model doesn't let it, so any growth there may be false."}, {"member": "MoO2Br2", "note": "None up to 923 K in r²SCAN+rVV10 and RPBE. With shared crowding, none. The cycles already deposit from 873 K in optB88-vdW (solid MoC), and only the favouring of that solid keeps this from counting. How much of it would form wasn't calculated. On a nitride the model has only some of the states through which a real cycle may run, and the metal has to lose its halogens and organic ligands before it joins the film. That can decide the outcome, so a lack of growth may be false. In rev-vdW-DF2 a deposit of another composition grows at 525 to 575 °C, which doesn't count as the film. At 525 °C the solids gain 1.1 N for each Mo. MoO2Br or MoOBr2 leaves as fast as its vapour pressure in the model allows at 475 °C in rev-vdW-DF2; 375 and 500 to 575 °C in r²SCAN+rVV10; 500 to 525 °C in optB88-vdW. That rate is an upper bound, and the pressure can be several powers of ten off, so any etching, onset or end of growth there is unsure.", "rev-vdW-DF2": 873.0, "optB88-vdW": 898.0}, {"member": "MoO2Cl2", "note": "None up to 923 K in r²SCAN+rVV10 and RPBE. With shared crowding, none. On a nitride the model has only some of the states through which a real cycle may run, and the metal has to lose its halogens and organic ligands before it joins the film. That can decide the outcome, so a lack of growth may be false. In rev-vdW-DF2 a deposit of another composition grows at 525 to 575 °C, which doesn't count as the film. At 525 °C the solids gain 0.97 N for each Mo. MoO2Cl or MoOCl2 leaves as fast as its vapour pressure in the model allows at 450 °C in rev-vdW-DF2; 350 and 500 to 525 °C in r²SCAN+rVV10; 350 and 475 to 525 °C in optB88-vdW. That rate is an upper bound, and the pressure can be several powers of ten off, so any etching, onset or end of growth there is unsure.", "rev-vdW-DF2": 873.0, "optB88-vdW": 873.0}, {"member": "MoOCl4", "note": "None up to 923 K in rev-vdW-DF2, r²SCAN+rVV10, optB88-vdW and RPBE. On a nitride the model has only some of the states through which a real cycle may run, and the metal has to lose its halogens and organic ligands before it joins the film. That can decide the outcome, so a lack of growth may be false."}], "agreement": {"margin": 25.0, "optB88-vdW against rev-vdW-DF2": {"on_each_member's_sign": {"agree": 2, "disagree": 0}, "on_each_pair's_order": {"agree": 0, "disagree": 0, "too_close_to_tell": 1}, "mean_difference": 12.5, "mean_absolute_difference_as_percent_of_the_mean_size": 1.4, "mean_absolute_difference_in_changes_between_members_as_percent_of_their_mean_size": null}}}, {"quantity": "the lowest temperature at which the precursor by itself goes on depositing its metal, or a carbide, nitride, oxide or phosphide of it, in K", "methods_and_checks": ["Our own mean-field simulations of thermal ALD on one face of the film, every 25 °C from 50 to 650 °C, with rate constants from plane-wave DFT: rev-vdW-DF2's structures and vibrations, and each functional's single points. Doses are 10 Pa of the precursor for 2 s and 100 Pa of each co-reactant for 10 s. optB88-vdW is close kin to rev-vdW-DF2, and RPBE has no dispersion, which can give a molecule a false barrier to landing. The model has only the film's own surface and buries free carbon only where a quantity says so, so it can miss the decomposition that ends a real window. It assumes that by-products never return, so that an uphill cycle can run, that a dose of Si or B limits itself, and that just one layer of a compound film can react in a cycle, and mixes freely. It also assumes that H and a co-reactant's own species don't crowd the precursor's, though in DFT's layers they do. Many windows rest on that, so a note gives rev-vdW-DF2's value with shared crowding where it differs. Each cycle has its own list of steps, whose choice can change a carbon-bearing precursor's growth hundreds of times, and decide whether there is any. A full layer can jam, since a step's products need their whole size in it, which can give a false lack of growth. Growth can be very sensitive to those sizes: making one residue 7% smaller cut one cycle's a hundredfold, and giving fragments that differ only in H their own sizes, in place of one, moved some onsets by over 200 K, in several functionals alike. Growth counts as the film's where it's near its composition, the precursor doesn't go on depositing with its residues, and no one foreign solid stays favoured, with over one atom a nm² of its foreign elements on the face, through all the doses (in unlimited growth, the precursor's) of the last cycle, or of most of the last ones where they swing. One usually is after some dose, so a real film may be impure. Growth doesn't count as self-limited where a longer dose of the precursor, or of a co-reactant with Al or Zn, was found to raise the deposit steeply, to several layers. All four functionals put every checked deposition from a halide, a carbonyl or RuO4 too far uphill, by about half of its enthalpy's mean size, so a lack of growth, or etching, may be false even where they agree. This model missed our pass mark against published processes (70% of each outcome right, and temperatures within 50 K, better than guessing their median and 75% in order). So did an earlier version, whose cases guided its changes. It ran at its own doses, on flat faces, and is fitted to no case, but wasn't built blind to any. Growth counted, self-limited or not, at any temperature that the paper tried, unless one foreign solid stayed favoured. The figures are rev-vdW-DF2's. Its new cases are too few for a pass. Of 6 processes that grew the metal, it grew it in 3, but all of those are just old cases with one more dose. In 6 that grew an oxide or a nitride, it grew no metal, but nothing else either. For 7 precursors, its temperatures of decomposition were a mean 219 K from the published ones (42% of the absolute temperature; +162 K with its sign), or 120 K (23%; +40 K) if their carbon can become graphite, against 85 K for guessing their median. Many of the published ones are only upper bounds, and one is disputed. On the old cases, which are no test of the changes, it grew the metal in 19 of the 24 that did (RPBE in 4, and rev-vdW-DF2 in 2 if every adsorbate crowds every other), and wrongly in 3 of the 11 that didn't. It was off by 78 K (16%; +58 K) in 18 lowest reported temperatures of growth, against 47 K for guessing, and by 267 K (50%; +255 K) in 8 of decomposition, or 126 K (24%; +37 K) with graphite, against 86 K. Temperatures outside 50 to 650 °C count as those ends, and without graphite 9 of the 15 precursors didn't decompose below 650 °C. Most of the processes that grew the metal burn the ligands of Ru, Rh or Ir, and none confirms the model's growth from a chloride, or of a silicide or an aluminide. The model also missed our pass mark on published processes for Co, Cu, Ni, Pt, W and four nitrides, with no silicide or aluminide among them. They were listed beforehand, but the model was then changed after runs on closely related cycles, and a few weren't calculated. In rev-vdW-DF2 it grew the metal in 13 of 15 that did (7 if every adsorbate crowds every other, and 4 in RPBE), though two of those were only a Cu precursor's own decomposition. The count stayed at 13 until more of nitrogen's steps were added, which made it 14, but that came after these results had been seen, so the gain is no test. It grew the metal in just 2 of 12 more that had been set aside as poorer tests. It grew a conducting nitride in 2 of 10 that did, and only from 450 °C. Of 28 that gave an oxide, another nitride or nothing, it wrongly grew the conductor in 11 (4 with that crowding), and nothing in 14. With O₂ or O₃ as the only co-reactant, all 12 processes of Co, Cu, Ni and W really gave oxides, but it gave the metal in 7. It was off by a mean 122 K (23% of the absolute temperature; +89 K with its sign) in 11 lowest reported temperatures of growth, most of all on the nitrides, against 79 K for guessing their median. In 11 temperatures of decomposition, many only bounds and none on Cu or Ni, it was off by 264 K (51%; +264 K), or 135 K (26%; +84 K) with graphite, against 66 K. Those figures count as 650 °C the 2 that didn't grow below that, and the 7 that didn't decompose (1 with graphite)."], "members": [{"member": "Mo((CH3)3CN)2(N(CH3)2)2", "note": "No temperature can be given in rev-vdW-DF2, r²SCAN+rVV10, optB88-vdW and RPBE. On a nitride the model has only some of the states through which a real cycle may run, and the metal has to lose its halogens and organic ligands before it joins the film. That can decide the outcome, so a lack of growth may be false. The precursor's carbon has no sink in the model's main runs, so any that stays shuts the face, and limits the growth by assumption. A lack of deposition by the precursor alone, or a window's upper end, is therefore no sign that it's stable. In the other limit, if its carbon can also become graphite with no barrier, which may be too easy, the precursor alone first goes on depositing at 425 °C in rev-vdW-DF2. Only bare C atoms and chains become graphite, so any other fragments can jam the face, and delay that by over 100 K. Near or below the simulated amounts of C*, DFT's layers rebuild the face or react, so their saturation is unsure, and a real face may go on reacting."}, {"member": "Mo(C6H6)2", "note": "No temperature can be given in rev-vdW-DF2, r²SCAN+rVV10, optB88-vdW and RPBE. On a nitride the model has only some of the states through which a real cycle may run, and the metal has to lose its halogens and organic ligands before it joins the film. That can decide the outcome, so a lack of growth may be false. The precursor's carbon has no sink in the model's main runs, so any that stays shuts the face, and limits the growth by assumption. A lack of deposition by the precursor alone, or a window's upper end, is therefore no sign that it's stable. In the other limit, if its carbon can also become graphite with no barrier, which may be too easy, the precursor alone first goes on depositing at 350 °C in rev-vdW-DF2. Only bare C atoms and chains become graphite, so any other fragments can jam the face, and delay that by over 100 K."}, {"member": "Mo(CO)6", "note": "With shared crowding, 473 K. On a nitride the model has only some of the states through which a real cycle may run, and the metal has to lose its halogens and organic ligands before it joins the film. That can decide the outcome, so a lack of growth may be false. Any metal from the precursor by itself grows at this compound face's rates, though it would soon cover the face, so such growth may be false. The precursor's carbon has no sink in the model's main runs, so any that stays shuts the face, and limits the growth by assumption. A lack of deposition by the precursor alone, or a window's upper end, is therefore no sign that it's stable. In the other limit, if its carbon can also become graphite with no barrier, which may be too easy, the precursor alone first goes on depositing at 225 °C in rev-vdW-DF2. Only bare C atoms and chains become graphite, so any other fragments can jam the face, and delay that by over 100 K.", "rev-vdW-DF2": 523.0, "r²SCAN+rVV10": 523.0, "optB88-vdW": 448.0, "RPBE": 423.0}, {"member": "Mo(N(CH3)2)4", "note": "No temperature can be given in rev-vdW-DF2, r²SCAN+rVV10, optB88-vdW and RPBE. With shared crowding, 448 K. On a nitride the model has only some of the states through which a real cycle may run, and the metal has to lose its halogens and organic ligands before it joins the film. That can decide the outcome, so a lack of growth may be false. The precursor's carbon has no sink in the model's main runs, so any that stays shuts the face, and limits the growth by assumption. A lack of deposition by the precursor alone, or a window's upper end, is therefore no sign that it's stable. In the other limit, if its carbon can also become graphite with no barrier, which may be too easy, the precursor alone first goes on depositing at 300 °C in rev-vdW-DF2. Only bare C atoms and chains become graphite, so any other fragments can jam the face, and delay that by over 100 K. Near or below the simulated amounts of C*, DFT's layers rebuild the face or react, so their saturation is unsure, and a real face may go on reacting."}, {"member": "Mo(PF3)6", "note": "None up to 923 K in rev-vdW-DF2, r²SCAN+rVV10, optB88-vdW and RPBE. On a nitride the model has only some of the states through which a real cycle may run, and the metal has to lose its halogens and organic ligands before it joins the film. That can decide the outcome, so a lack of growth may be false."}, {"member": "MoBr4", "note": "None up to 923 K in RPBE. On a nitride the model has only some of the states through which a real cycle may run, and the metal has to lose its halogens and organic ligands before it joins the film. That can decide the outcome, so a lack of growth may be false. Any metal from the precursor by itself grows at this compound face's rates, though it would soon cover the face, so such growth may be false.", "rev-vdW-DF2": 623.0, "r²SCAN+rVV10": 748.0, "optB88-vdW": 648.0}, {"member": "MoCl4", "note": "None up to 923 K in rev-vdW-DF2, r²SCAN+rVV10, optB88-vdW and RPBE. On a nitride the model has only some of the states through which a real cycle may run, and the metal has to lose its halogens and organic ligands before it joins the film. That can decide the outcome, so a lack of growth may be false."}, {"member": "MoCl5", "note": "None up to 923 K in rev-vdW-DF2, r²SCAN+rVV10, optB88-vdW and RPBE. On a nitride the model has only some of the states through which a real cycle may run, and the metal has to lose its halogens and organic ligands before it joins the film. That can decide the outcome, so a lack of growth may be false."}, {"member": "MoF5", "note": "None up to 923 K in r²SCAN+rVV10, optB88-vdW and RPBE. On a nitride the model has only some of the states through which a real cycle may run, and the metal has to lose its halogens and organic ligands before it joins the film. That can decide the outcome, so a lack of growth may be false. Any metal from the precursor by itself grows at this compound face's rates, though it would soon cover the face, so such growth may be false. MoF4 leaves as fast as its vapour pressure in the model allows at 225 to 300 °C in r²SCAN+rVV10; 200 to 250 °C in optB88-vdW. That rate is an upper bound, and the pressure can be several powers of ten off, so any etching, onset or end of growth there is unsure.", "rev-vdW-DF2": 873.0}, {"member": "MoF6", "note": "None up to 923 K in rev-vdW-DF2, r²SCAN+rVV10, optB88-vdW and RPBE. On a nitride the model has only some of the states through which a real cycle may run, and the metal has to lose its halogens and organic ligands before it joins the film. That can decide the outcome, so a lack of growth may be false."}, {"member": "MoH2Cp2", "note": "No temperature can be given in rev-vdW-DF2, r²SCAN+rVV10, optB88-vdW and RPBE. On a nitride the model has only some of the states through which a real cycle may run, and the metal has to lose its halogens and organic ligands before it joins the film. That can decide the outcome, so a lack of growth may be false. As the precursor lands, a ligand already lets go of much of its hold on the metal, so its binding includes that, and its first barriers aren't those of the whole molecule. Whether a search finds such a form is partly chance, and can make similar precursors' binding differ by over 2 eV. The precursor's carbon has no sink in the model's main runs, so any that stays shuts the face, and limits the growth by assumption. A lack of deposition by the precursor alone, or a window's upper end, is therefore no sign that it's stable. In the other limit, if its carbon can also become graphite with no barrier, which may be too easy, the precursor alone first goes on depositing at 300 °C in rev-vdW-DF2. Only bare C atoms and chains become graphite, so any other fragments can jam the face, and delay that by over 100 K."}, {"member": "MoI4", "note": "On a nitride the model has only some of the states through which a real cycle may run, and the metal has to lose its halogens and organic ligands before it joins the film. That can decide the outcome, so a lack of growth may be false. Any metal from the precursor by itself grows at this compound face's rates, though it would soon cover the face, so such growth may be false. MoI3 leaves as fast as its vapour pressure in the model allows at 400 to 450 °C in rev-vdW-DF2; 425 to 550 °C in r²SCAN+rVV10; 425 to 475 °C in optB88-vdW. That rate is an upper bound, and the pressure can be several powers of ten off, so any etching, onset or end of growth there is unsure. In rev-vdW-DF2 MoI4's dose is over 10,000 times its vapour pressure at 50 to 75 °C, so it would probably just condense there. The model doesn't let it, so any growth there may be false.", "rev-vdW-DF2": 573.0, "r²SCAN+rVV10": 673.0, "optB88-vdW": 598.0, "RPBE": 598.0}, {"member": "MoO2Br2", "note": "None up to 923 K in rev-vdW-DF2, r²SCAN+rVV10, optB88-vdW and RPBE. With shared crowding, 698 K. On a nitride the model has only some of the states through which a real cycle may run, and the metal has to lose its halogens and organic ligands before it joins the film. That can decide the outcome, so a lack of growth may be false. MoO2Br or MoOBr2 leaves as fast as its vapour pressure in the model allows at 475 °C in rev-vdW-DF2; 375 and 500 to 550 °C in r²SCAN+rVV10; 500 to 525 °C in optB88-vdW. That rate is an upper bound, and the pressure can be several powers of ten off, so any etching, onset or end of growth there is unsure."}, {"member": "MoO2Cl2", "note": "None up to 923 K in rev-vdW-DF2, r²SCAN+rVV10, optB88-vdW and RPBE. On a nitride the model has only some of the states through which a real cycle may run, and the metal has to lose its halogens and organic ligands before it joins the film. That can decide the outcome, so a lack of growth may be false. MoO2Cl or MoOCl2 leaves as fast as its vapour pressure in the model allows at 450 °C in rev-vdW-DF2; 350 and 500 to 525 °C in r²SCAN+rVV10; 350 and 475 to 525 °C in optB88-vdW. That rate is an upper bound, and the pressure can be several powers of ten off, so any etching, onset or end of growth there is unsure."}, {"member": "MoOCl4", "note": "None up to 923 K in rev-vdW-DF2, r²SCAN+rVV10, optB88-vdW and RPBE. On a nitride the model has only some of the states through which a real cycle may run, and the metal has to lose its halogens and organic ligands before it joins the film. That can decide the outcome, so a lack of growth may be false."}], "agreement": {"margin": 25.0, "all methods but RPBE": {"on_each_member's_sign": {"agree": 3, "disagree": 0}, "on_each_pair's_order": {"agree": 3, "disagree": 0}}, "all methods": {"on_each_member's_sign": {"agree": 3, "disagree": 0}, "on_each_pair's_order": {"agree": 3, "disagree": 0}}, "r²SCAN+rVV10 against rev-vdW-DF2": {"on_each_member's_sign": {"agree": 3, "disagree": 0}, "on_each_pair's_order": {"agree": 3, "disagree": 0}, "mean_difference": 75.0, "mean_absolute_difference_as_percent_of_the_mean_size": 13.1, "mean_absolute_difference_in_changes_between_members_as_percent_of_their_mean_size": 125.0}, "optB88-vdW against rev-vdW-DF2": {"on_each_member's_sign": {"agree": 3, "disagree": 0}, "on_each_pair's_order": {"agree": 3, "disagree": 0}, "mean_difference": -8.33, "mean_absolute_difference_as_percent_of_the_mean_size": 7.3, "mean_absolute_difference_in_changes_between_members_as_percent_of_their_mean_size": 100.0}, "RPBE against rev-vdW-DF2": {"on_each_member's_sign": {"agree": 2, "disagree": 0}, "on_each_pair's_order": {"agree": 1, "disagree": 0}, "mean_difference": -37.5, "mean_absolute_difference_as_percent_of_the_mean_size": 11.4, "mean_absolute_difference_in_changes_between_members_as_percent_of_their_mean_size": 250.0}}}, {"quantity": "the lowest temperature at which one dose of the precursor by itself leaves a C atom a nm² in broken ligands, in K", "methods_and_checks": ["Our own mean-field simulations of thermal ALD on one face of the film, every 25 °C from 50 to 650 °C, with rate constants from plane-wave DFT: rev-vdW-DF2's structures and vibrations, and each functional's single points. Doses are 10 Pa of the precursor for 2 s and 100 Pa of each co-reactant for 10 s. optB88-vdW is close kin to rev-vdW-DF2, and RPBE has no dispersion, which can give a molecule a false barrier to landing. The model has only the film's own surface and buries free carbon only where a quantity says so, so it can miss the decomposition that ends a real window. It assumes that by-products never return, so that an uphill cycle can run, that a dose of Si or B limits itself, and that just one layer of a compound film can react in a cycle, and mixes freely. It also assumes that H and a co-reactant's own species don't crowd the precursor's, though in DFT's layers they do. Many windows rest on that, so a note gives rev-vdW-DF2's value with shared crowding where it differs. Each cycle has its own list of steps, whose choice can change a carbon-bearing precursor's growth hundreds of times, and decide whether there is any. A full layer can jam, since a step's products need their whole size in it, which can give a false lack of growth. Growth can be very sensitive to those sizes: making one residue 7% smaller cut one cycle's a hundredfold, and giving fragments that differ only in H their own sizes, in place of one, moved some onsets by over 200 K, in several functionals alike. Growth counts as the film's where it's near its composition, the precursor doesn't go on depositing with its residues, and no one foreign solid stays favoured, with over one atom a nm² of its foreign elements on the face, through all the doses (in unlimited growth, the precursor's) of the last cycle, or of most of the last ones where they swing. One usually is after some dose, so a real film may be impure. Growth doesn't count as self-limited where a longer dose of the precursor, or of a co-reactant with Al or Zn, was found to raise the deposit steeply, to several layers. All four functionals put every checked deposition from a halide, a carbonyl or RuO4 too far uphill, by about half of its enthalpy's mean size, so a lack of growth, or etching, may be false even where they agree. This model missed our pass mark against published processes (70% of each outcome right, and temperatures within 50 K, better than guessing their median and 75% in order). So did an earlier version, whose cases guided its changes. It ran at its own doses, on flat faces, and is fitted to no case, but wasn't built blind to any. Growth counted, self-limited or not, at any temperature that the paper tried, unless one foreign solid stayed favoured. The figures are rev-vdW-DF2's. Its new cases are too few for a pass. Of 6 processes that grew the metal, it grew it in 3, but all of those are just old cases with one more dose. In 6 that grew an oxide or a nitride, it grew no metal, but nothing else either. For 7 precursors, its temperatures of decomposition were a mean 219 K from the published ones (42% of the absolute temperature; +162 K with its sign), or 120 K (23%; +40 K) if their carbon can become graphite, against 85 K for guessing their median. Many of the published ones are only upper bounds, and one is disputed. On the old cases, which are no test of the changes, it grew the metal in 19 of the 24 that did (RPBE in 4, and rev-vdW-DF2 in 2 if every adsorbate crowds every other), and wrongly in 3 of the 11 that didn't. It was off by 78 K (16%; +58 K) in 18 lowest reported temperatures of growth, against 47 K for guessing, and by 267 K (50%; +255 K) in 8 of decomposition, or 126 K (24%; +37 K) with graphite, against 86 K. Temperatures outside 50 to 650 °C count as those ends, and without graphite 9 of the 15 precursors didn't decompose below 650 °C. Most of the processes that grew the metal burn the ligands of Ru, Rh or Ir, and none confirms the model's growth from a chloride, or of a silicide or an aluminide. The model also missed our pass mark on published processes for Co, Cu, Ni, Pt, W and four nitrides, with no silicide or aluminide among them. They were listed beforehand, but the model was then changed after runs on closely related cycles, and a few weren't calculated. In rev-vdW-DF2 it grew the metal in 13 of 15 that did (7 if every adsorbate crowds every other, and 4 in RPBE), though two of those were only a Cu precursor's own decomposition. The count stayed at 13 until more of nitrogen's steps were added, which made it 14, but that came after these results had been seen, so the gain is no test. It grew the metal in just 2 of 12 more that had been set aside as poorer tests. It grew a conducting nitride in 2 of 10 that did, and only from 450 °C. Of 28 that gave an oxide, another nitride or nothing, it wrongly grew the conductor in 11 (4 with that crowding), and nothing in 14. With O₂ or O₃ as the only co-reactant, all 12 processes of Co, Cu, Ni and W really gave oxides, but it gave the metal in 7. It was off by a mean 122 K (23% of the absolute temperature; +89 K with its sign) in 11 lowest reported temperatures of growth, most of all on the nitrides, against 79 K for guessing their median. In 11 temperatures of decomposition, many only bounds and none on Cu or Ni, it was off by 264 K (51%; +264 K), or 135 K (26%; +84 K) with graphite, against 66 K. Those figures count as 650 °C the 2 that didn't grow below that, and the 7 that didn't decompose (1 with graphite)."], "members": [{"member": "Mo((CH3)3CN)2(N(CH3)2)2", "note": "None up to 923 K in RPBE. Perhaps lower in rev-vdW-DF2, r²SCAN+rVV10 and optB88-vdW. On a nitride the model has only some of the states through which a real cycle may run, and the metal has to lose its halogens and organic ligands before it joins the film. That can decide the outcome, so a lack of growth may be false. The precursor's carbon has no sink in the model's main runs, so any that stays shuts the face, and limits the growth by assumption. A lack of deposition by the precursor alone, or a window's upper end, is therefore no sign that it's stable. In the other limit, if its carbon can also become graphite with no barrier, which may be too easy, the precursor alone first goes on depositing at 425 °C in rev-vdW-DF2. Only bare C atoms and chains become graphite, so any other fragments can jam the face, and delay that by over 100 K. Near or below the simulated amounts of C*, DFT's layers rebuild the face or react, so their saturation is unsure, and a real face may go on reacting.", "rev-vdW-DF2": 323.0, "r²SCAN+rVV10": 323.0, "optB88-vdW": 323.0}, {"member": "Mo(C6H6)2", "note": "None up to 923 K in RPBE. Perhaps lower in rev-vdW-DF2, r²SCAN+rVV10 and optB88-vdW. On a nitride the model has only some of the states through which a real cycle may run, and the metal has to lose its halogens and organic ligands before it joins the film. That can decide the outcome, so a lack of growth may be false. The precursor's carbon has no sink in the model's main runs, so any that stays shuts the face, and limits the growth by assumption. A lack of deposition by the precursor alone, or a window's upper end, is therefore no sign that it's stable. In the other limit, if its carbon can also become graphite with no barrier, which may be too easy, the precursor alone first goes on depositing at 350 °C in rev-vdW-DF2. Only bare C atoms and chains become graphite, so any other fragments can jam the face, and delay that by over 100 K.", "rev-vdW-DF2": 323.0, "r²SCAN+rVV10": 323.0, "optB88-vdW": 323.0}, {"member": "Mo(CO)6", "note": "With shared crowding, 748 K. On a nitride the model has only some of the states through which a real cycle may run, and the metal has to lose its halogens and organic ligands before it joins the film. That can decide the outcome, so a lack of growth may be false. Any metal from the precursor by itself grows at this compound face's rates, though it would soon cover the face, so such growth may be false. The precursor's carbon has no sink in the model's main runs, so any that stays shuts the face, and limits the growth by assumption. A lack of deposition by the precursor alone, or a window's upper end, is therefore no sign that it's stable. In the other limit, if its carbon can also become graphite with no barrier, which may be too easy, the precursor alone first goes on depositing at 225 °C in rev-vdW-DF2. Only bare C atoms and chains become graphite, so any other fragments can jam the face, and delay that by over 100 K.", "rev-vdW-DF2": 498.0, "r²SCAN+rVV10": 523.0, "optB88-vdW": 448.0, "RPBE": 548.0}, {"member": "Mo(N(CH3)2)4", "note": "Perhaps lower in rev-vdW-DF2, r²SCAN+rVV10, optB88-vdW and RPBE. On a nitride the model has only some of the states through which a real cycle may run, and the metal has to lose its halogens and organic ligands before it joins the film. That can decide the outcome, so a lack of growth may be false. The precursor's carbon has no sink in the model's main runs, so any that stays shuts the face, and limits the growth by assumption. A lack of deposition by the precursor alone, or a window's upper end, is therefore no sign that it's stable. In the other limit, if its carbon can also become graphite with no barrier, which may be too easy, the precursor alone first goes on depositing at 300 °C in rev-vdW-DF2. Only bare C atoms and chains become graphite, so any other fragments can jam the face, and delay that by over 100 K. Near or below the simulated amounts of C*, DFT's layers rebuild the face or react, so their saturation is unsure, and a real face may go on reacting.", "rev-vdW-DF2": 323.0, "r²SCAN+rVV10": 323.0, "optB88-vdW": 323.0, "RPBE": 323.0}, {"member": "MoH2Cp2", "note": "Perhaps lower in rev-vdW-DF2, r²SCAN+rVV10, optB88-vdW and RPBE. On a nitride the model has only some of the states through which a real cycle may run, and the metal has to lose its halogens and organic ligands before it joins the film. That can decide the outcome, so a lack of growth may be false. As the precursor lands, a ligand already lets go of much of its hold on the metal, so its binding includes that, and its first barriers aren't those of the whole molecule. Whether a search finds such a form is partly chance, and can make similar precursors' binding differ by over 2 eV. The precursor's carbon has no sink in the model's main runs, so any that stays shuts the face, and limits the growth by assumption. A lack of deposition by the precursor alone, or a window's upper end, is therefore no sign that it's stable. In the other limit, if its carbon can also become graphite with no barrier, which may be too easy, the precursor alone first goes on depositing at 300 °C in rev-vdW-DF2. Only bare C atoms and chains become graphite, so any other fragments can jam the face, and delay that by over 100 K.", "rev-vdW-DF2": 323.0, "r²SCAN+rVV10": 323.0, "optB88-vdW": 323.0, "RPBE": 323.0}], "agreement": {"margin": 25.0, "all methods but RPBE": {"on_each_member's_sign": {"agree": 5, "disagree": 0}, "on_each_pair's_order": {"agree": 4, "disagree": 0, "too_close_to_tell": 6}}, "all methods": {"on_each_member's_sign": {"agree": 5, "disagree": 0}, "on_each_pair's_order": {"agree": 4, "disagree": 0, "too_close_to_tell": 6}}, "r²SCAN+rVV10 against rev-vdW-DF2": {"on_each_member's_sign": {"agree": 5, "disagree": 0}, "on_each_pair's_order": {"agree": 4, "disagree": 0, "too_close_to_tell": 6}, "mean_difference": 5.0, "mean_absolute_difference_as_percent_of_the_mean_size": 1.4, "mean_absolute_difference_in_changes_between_members_as_percent_of_their_mean_size": 14.3}, "optB88-vdW against rev-vdW-DF2": {"on_each_member's_sign": {"agree": 5, "disagree": 0}, "on_each_pair's_order": {"agree": 4, "disagree": 0, "too_close_to_tell": 6}, "mean_difference": -10.0, "mean_absolute_difference_as_percent_of_the_mean_size": 2.8, "mean_absolute_difference_in_changes_between_members_as_percent_of_their_mean_size": 28.6}, "RPBE against rev-vdW-DF2": {"on_each_member's_sign": {"agree": 3, "disagree": 0}, "on_each_pair's_order": {"agree": 2, "disagree": 0, "too_close_to_tell": 1}, "mean_difference": 16.7, "mean_absolute_difference_as_percent_of_the_mean_size": 4.4, "mean_absolute_difference_in_changes_between_members_as_percent_of_their_mean_size": 28.6}}}, {"quantity": "the lowest temperature at which the precursor by itself goes on depositing if its carbon can also become graphite with no barrier, in K", "methods_and_checks": ["Our own mean-field simulations of thermal ALD on one face of the film, every 25 °C from 50 to 650 °C, with rate constants from plane-wave DFT: rev-vdW-DF2's structures and vibrations, and each functional's single points. Doses are 10 Pa of the precursor for 2 s and 100 Pa of each co-reactant for 10 s. optB88-vdW is close kin to rev-vdW-DF2, and RPBE has no dispersion, which can give a molecule a false barrier to landing. The model has only the film's own surface and buries free carbon only where a quantity says so, so it can miss the decomposition that ends a real window. It assumes that by-products never return, so that an uphill cycle can run, that a dose of Si or B limits itself, and that just one layer of a compound film can react in a cycle, and mixes freely. It also assumes that H and a co-reactant's own species don't crowd the precursor's, though in DFT's layers they do. Many windows rest on that, so a note gives rev-vdW-DF2's value with shared crowding where it differs. Each cycle has its own list of steps, whose choice can change a carbon-bearing precursor's growth hundreds of times, and decide whether there is any. A full layer can jam, since a step's products need their whole size in it, which can give a false lack of growth. Growth can be very sensitive to those sizes: making one residue 7% smaller cut one cycle's a hundredfold, and giving fragments that differ only in H their own sizes, in place of one, moved some onsets by over 200 K, in several functionals alike. Growth counts as the film's where it's near its composition, the precursor doesn't go on depositing with its residues, and no one foreign solid stays favoured, with over one atom a nm² of its foreign elements on the face, through all the doses (in unlimited growth, the precursor's) of the last cycle, or of most of the last ones where they swing. One usually is after some dose, so a real film may be impure. Growth doesn't count as self-limited where a longer dose of the precursor, or of a co-reactant with Al or Zn, was found to raise the deposit steeply, to several layers. All four functionals put every checked deposition from a halide, a carbonyl or RuO4 too far uphill, by about half of its enthalpy's mean size, so a lack of growth, or etching, may be false even where they agree. This model missed our pass mark against published processes (70% of each outcome right, and temperatures within 50 K, better than guessing their median and 75% in order). So did an earlier version, whose cases guided its changes. It ran at its own doses, on flat faces, and is fitted to no case, but wasn't built blind to any. Growth counted, self-limited or not, at any temperature that the paper tried, unless one foreign solid stayed favoured. The figures are rev-vdW-DF2's. Its new cases are too few for a pass. Of 6 processes that grew the metal, it grew it in 3, but all of those are just old cases with one more dose. In 6 that grew an oxide or a nitride, it grew no metal, but nothing else either. For 7 precursors, its temperatures of decomposition were a mean 219 K from the published ones (42% of the absolute temperature; +162 K with its sign), or 120 K (23%; +40 K) if their carbon can become graphite, against 85 K for guessing their median. Many of the published ones are only upper bounds, and one is disputed. On the old cases, which are no test of the changes, it grew the metal in 19 of the 24 that did (RPBE in 4, and rev-vdW-DF2 in 2 if every adsorbate crowds every other), and wrongly in 3 of the 11 that didn't. It was off by 78 K (16%; +58 K) in 18 lowest reported temperatures of growth, against 47 K for guessing, and by 267 K (50%; +255 K) in 8 of decomposition, or 126 K (24%; +37 K) with graphite, against 86 K. Temperatures outside 50 to 650 °C count as those ends, and without graphite 9 of the 15 precursors didn't decompose below 650 °C. Most of the processes that grew the metal burn the ligands of Ru, Rh or Ir, and none confirms the model's growth from a chloride, or of a silicide or an aluminide. The model also missed our pass mark on published processes for Co, Cu, Ni, Pt, W and four nitrides, with no silicide or aluminide among them. They were listed beforehand, but the model was then changed after runs on closely related cycles, and a few weren't calculated. In rev-vdW-DF2 it grew the metal in 13 of 15 that did (7 if every adsorbate crowds every other, and 4 in RPBE), though two of those were only a Cu precursor's own decomposition. The count stayed at 13 until more of nitrogen's steps were added, which made it 14, but that came after these results had been seen, so the gain is no test. It grew the metal in just 2 of 12 more that had been set aside as poorer tests. It grew a conducting nitride in 2 of 10 that did, and only from 450 °C. Of 28 that gave an oxide, another nitride or nothing, it wrongly grew the conductor in 11 (4 with that crowding), and nothing in 14. With O₂ or O₃ as the only co-reactant, all 12 processes of Co, Cu, Ni and W really gave oxides, but it gave the metal in 7. It was off by a mean 122 K (23% of the absolute temperature; +89 K with its sign) in 11 lowest reported temperatures of growth, most of all on the nitrides, against 79 K for guessing their median. In 11 temperatures of decomposition, many only bounds and none on Cu or Ni, it was off by 264 K (51%; +264 K), or 135 K (26%; +84 K) with graphite, against 66 K. Those figures count as 650 °C the 2 that didn't grow below that, and the 7 that didn't decompose (1 with graphite)."], "members": [{"member": "Mo((CH3)3CN)2(N(CH3)2)2", "note": "No temperature can be given in RPBE. With shared crowding, 873 K. On a nitride the model has only some of the states through which a real cycle may run, and the metal has to lose its halogens and organic ligands before it joins the film. That can decide the outcome, so a lack of growth may be false. The precursor's carbon has no sink in the model's main runs, so any that stays shuts the face, and limits the growth by assumption. A lack of deposition by the precursor alone, or a window's upper end, is therefore no sign that it's stable. In the other limit, if its carbon can also become graphite with no barrier, which may be too easy, the precursor alone first goes on depositing at 425 °C in rev-vdW-DF2. Only bare C atoms and chains become graphite, so any other fragments can jam the face, and delay that by over 100 K. Near or below the simulated amounts of C*, DFT's layers rebuild the face or react, so their saturation is unsure, and a real face may go on reacting.", "rev-vdW-DF2": 698.0, "r²SCAN+rVV10": 723.0, "optB88-vdW": 698.0}, {"member": "Mo(C6H6)2", "note": "No temperature can be given in RPBE. With shared crowding, 673 K. On a nitride the model has only some of the states through which a real cycle may run, and the metal has to lose its halogens and organic ligands before it joins the film. That can decide the outcome, so a lack of growth may be false. The precursor's carbon has no sink in the model's main runs, so any that stays shuts the face, and limits the growth by assumption. A lack of deposition by the precursor alone, or a window's upper end, is therefore no sign that it's stable. In the other limit, if its carbon can also become graphite with no barrier, which may be too easy, the precursor alone first goes on depositing at 350 °C in rev-vdW-DF2. Only bare C atoms and chains become graphite, so any other fragments can jam the face, and delay that by over 100 K.", "rev-vdW-DF2": 623.0, "r²SCAN+rVV10": 698.0, "optB88-vdW": 623.0}, {"member": "Mo(CO)6", "note": "With shared crowding, 473 K. On a nitride the model has only some of the states through which a real cycle may run, and the metal has to lose its halogens and organic ligands before it joins the film. That can decide the outcome, so a lack of growth may be false. Any metal from the precursor by itself grows at this compound face's rates, though it would soon cover the face, so such growth may be false. The precursor's carbon has no sink in the model's main runs, so any that stays shuts the face, and limits the growth by assumption. A lack of deposition by the precursor alone, or a window's upper end, is therefore no sign that it's stable. In the other limit, if its carbon can also become graphite with no barrier, which may be too easy, the precursor alone first goes on depositing at 225 °C in rev-vdW-DF2. Only bare C atoms and chains become graphite, so any other fragments can jam the face, and delay that by over 100 K.", "rev-vdW-DF2": 498.0, "r²SCAN+rVV10": 523.0, "optB88-vdW": 448.0, "RPBE": 423.0}, {"member": "Mo(N(CH3)2)4", "note": "No temperature can be given in RPBE. With shared crowding, 448 K. On a nitride the model has only some of the states through which a real cycle may run, and the metal has to lose its halogens and organic ligands before it joins the film. That can decide the outcome, so a lack of growth may be false. The precursor's carbon has no sink in the model's main runs, so any that stays shuts the face, and limits the growth by assumption. A lack of deposition by the precursor alone, or a window's upper end, is therefore no sign that it's stable. In the other limit, if its carbon can also become graphite with no barrier, which may be too easy, the precursor alone first goes on depositing at 300 °C in rev-vdW-DF2. Only bare C atoms and chains become graphite, so any other fragments can jam the face, and delay that by over 100 K. Near or below the simulated amounts of C*, DFT's layers rebuild the face or react, so their saturation is unsure, and a real face may go on reacting.", "rev-vdW-DF2": 573.0, "r²SCAN+rVV10": 548.0, "optB88-vdW": 548.0}, {"member": "MoH2Cp2", "note": "On a nitride the model has only some of the states through which a real cycle may run, and the metal has to lose its halogens and organic ligands before it joins the film. That can decide the outcome, so a lack of growth may be false. As the precursor lands, a ligand already lets go of much of its hold on the metal, so its binding includes that, and its first barriers aren't those of the whole molecule. Whether a search finds such a form is partly chance, and can make similar precursors' binding differ by over 2 eV. The precursor's carbon has no sink in the model's main runs, so any that stays shuts the face, and limits the growth by assumption. A lack of deposition by the precursor alone, or a window's upper end, is therefore no sign that it's stable. In the other limit, if its carbon can also become graphite with no barrier, which may be too easy, the precursor alone first goes on depositing at 300 °C in rev-vdW-DF2. Only bare C atoms and chains become graphite, so any other fragments can jam the face, and delay that by over 100 K.", "rev-vdW-DF2": 573.0, "r²SCAN+rVV10": 573.0, "optB88-vdW": 573.0, "RPBE": 548.0}], "agreement": {"margin": 25.0, "all methods but RPBE": {"on_each_member's_sign": {"agree": 5, "disagree": 0}, "on_each_pair's_order": {"agree": 7, "disagree": 0, "too_close_to_tell": 3}}, "all methods": {"on_each_member's_sign": {"agree": 5, "disagree": 0}, "on_each_pair's_order": {"agree": 7, "disagree": 0, "too_close_to_tell": 3}}, "r²SCAN+rVV10 against rev-vdW-DF2": {"on_each_member's_sign": {"agree": 5, "disagree": 0}, "on_each_pair's_order": {"agree": 7, "disagree": 0, "too_close_to_tell": 3}, "mean_difference": 20.0, "mean_absolute_difference_as_percent_of_the_mean_size": 5.1, "mean_absolute_difference_in_changes_between_members_as_percent_of_their_mean_size": 50.0}, "optB88-vdW against rev-vdW-DF2": {"on_each_member's_sign": {"agree": 5, "disagree": 0}, "on_each_pair's_order": {"agree": 9, "disagree": 0, "too_close_to_tell": 1}, "mean_difference": -15.0, "mean_absolute_difference_as_percent_of_the_mean_size": 2.5, "mean_absolute_difference_in_changes_between_members_as_percent_of_their_mean_size": 27.8}, "RPBE against rev-vdW-DF2": {"on_each_member's_sign": {"agree": 2, "disagree": 0}, "on_each_pair's_order": {"agree": 1, "disagree": 0}, "mean_difference": -50.0, "mean_absolute_difference_as_percent_of_the_mean_size": 9.3, "mean_absolute_difference_in_changes_between_members_as_percent_of_their_mean_size": 66.7}}}, {"quantity": "the width of the film's window of self-limited growth up to 400 °C, in K (25 for each temperature in it)", "methods_and_checks": ["Our own mean-field simulations of thermal ALD on one face of the film, every 25 °C from 50 to 650 °C, with rate constants from plane-wave DFT: rev-vdW-DF2's structures and vibrations, and each functional's single points. Doses are 10 Pa of the precursor for 2 s and 100 Pa of each co-reactant for 10 s. optB88-vdW is close kin to rev-vdW-DF2, and RPBE has no dispersion, which can give a molecule a false barrier to landing. The model has only the film's own surface and buries free carbon only where a quantity says so, so it can miss the decomposition that ends a real window. It assumes that by-products never return, so that an uphill cycle can run, that a dose of Si or B limits itself, and that just one layer of a compound film can react in a cycle, and mixes freely. It also assumes that H and a co-reactant's own species don't crowd the precursor's, though in DFT's layers they do. Many windows rest on that, so a note gives rev-vdW-DF2's value with shared crowding where it differs. Each cycle has its own list of steps, whose choice can change a carbon-bearing precursor's growth hundreds of times, and decide whether there is any. A full layer can jam, since a step's products need their whole size in it, which can give a false lack of growth. Growth can be very sensitive to those sizes: making one residue 7% smaller cut one cycle's a hundredfold, and giving fragments that differ only in H their own sizes, in place of one, moved some onsets by over 200 K, in several functionals alike. Growth counts as the film's where it's near its composition, the precursor doesn't go on depositing with its residues, and no one foreign solid stays favoured, with over one atom a nm² of its foreign elements on the face, through all the doses (in unlimited growth, the precursor's) of the last cycle, or of most of the last ones where they swing. One usually is after some dose, so a real film may be impure. Growth doesn't count as self-limited where a longer dose of the precursor, or of a co-reactant with Al or Zn, was found to raise the deposit steeply, to several layers. All four functionals put every checked deposition from a halide, a carbonyl or RuO4 too far uphill, by about half of its enthalpy's mean size, so a lack of growth, or etching, may be false even where they agree. This model missed our pass mark against published processes (70% of each outcome right, and temperatures within 50 K, better than guessing their median and 75% in order). So did an earlier version, whose cases guided its changes. It ran at its own doses, on flat faces, and is fitted to no case, but wasn't built blind to any. Growth counted, self-limited or not, at any temperature that the paper tried, unless one foreign solid stayed favoured. The figures are rev-vdW-DF2's. Its new cases are too few for a pass. Of 6 processes that grew the metal, it grew it in 3, but all of those are just old cases with one more dose. In 6 that grew an oxide or a nitride, it grew no metal, but nothing else either. For 7 precursors, its temperatures of decomposition were a mean 219 K from the published ones (42% of the absolute temperature; +162 K with its sign), or 120 K (23%; +40 K) if their carbon can become graphite, against 85 K for guessing their median. Many of the published ones are only upper bounds, and one is disputed. On the old cases, which are no test of the changes, it grew the metal in 19 of the 24 that did (RPBE in 4, and rev-vdW-DF2 in 2 if every adsorbate crowds every other), and wrongly in 3 of the 11 that didn't. It was off by 78 K (16%; +58 K) in 18 lowest reported temperatures of growth, against 47 K for guessing, and by 267 K (50%; +255 K) in 8 of decomposition, or 126 K (24%; +37 K) with graphite, against 86 K. Temperatures outside 50 to 650 °C count as those ends, and without graphite 9 of the 15 precursors didn't decompose below 650 °C. Most of the processes that grew the metal burn the ligands of Ru, Rh or Ir, and none confirms the model's growth from a chloride, or of a silicide or an aluminide. The model also missed our pass mark on published processes for Co, Cu, Ni, Pt, W and four nitrides, with no silicide or aluminide among them. They were listed beforehand, but the model was then changed after runs on closely related cycles, and a few weren't calculated. In rev-vdW-DF2 it grew the metal in 13 of 15 that did (7 if every adsorbate crowds every other, and 4 in RPBE), though two of those were only a Cu precursor's own decomposition. The count stayed at 13 until more of nitrogen's steps were added, which made it 14, but that came after these results had been seen, so the gain is no test. It grew the metal in just 2 of 12 more that had been set aside as poorer tests. It grew a conducting nitride in 2 of 10 that did, and only from 450 °C. Of 28 that gave an oxide, another nitride or nothing, it wrongly grew the conductor in 11 (4 with that crowding), and nothing in 14. With O₂ or O₃ as the only co-reactant, all 12 processes of Co, Cu, Ni and W really gave oxides, but it gave the metal in 7. It was off by a mean 122 K (23% of the absolute temperature; +89 K with its sign) in 11 lowest reported temperatures of growth, most of all on the nitrides, against 79 K for guessing their median. In 11 temperatures of decomposition, many only bounds and none on Cu or Ni, it was off by 264 K (51%; +264 K), or 135 K (26%; +84 K) with graphite, against 66 K. Those figures count as 650 °C the 2 that didn't grow below that, and the 7 that didn't decompose (1 with graphite)."], "members": [{"member": "Mo((CH3)3CN)2(N(CH3)2)2", "note": "On a nitride the model has only some of the states through which a real cycle may run, and the metal has to lose its halogens and organic ligands before it joins the film. That can decide the outcome, so a lack of growth may be false. The precursor's carbon has no sink in the model's main runs, so any that stays shuts the face, and limits the growth by assumption. A lack of deposition by the precursor alone, or a window's upper end, is therefore no sign that it's stable. In the other limit, if its carbon can also become graphite with no barrier, which may be too easy, the precursor alone first goes on depositing at 425 °C in rev-vdW-DF2. Only bare C atoms and chains become graphite, so any other fragments can jam the face, and delay that by over 100 K. Near or below the simulated amounts of C*, DFT's layers rebuild the face or react, so their saturation is unsure, and a real face may go on reacting.", "rev-vdW-DF2": 0.0, "r²SCAN+rVV10": 0.0, "optB88-vdW": 0.0, "RPBE": 0.0}, {"member": "Mo(C6H6)2", "note": "On a nitride the model has only some of the states through which a real cycle may run, and the metal has to lose its halogens and organic ligands before it joins the film. That can decide the outcome, so a lack of growth may be false. The precursor's carbon has no sink in the model's main runs, so any that stays shuts the face, and limits the growth by assumption. A lack of deposition by the precursor alone, or a window's upper end, is therefore no sign that it's stable. In the other limit, if its carbon can also become graphite with no barrier, which may be too easy, the precursor alone first goes on depositing at 350 °C in rev-vdW-DF2. Only bare C atoms and chains become graphite, so any other fragments can jam the face, and delay that by over 100 K. ", "rev-vdW-DF2": 0.0, "r²SCAN+rVV10": 0.0, "optB88-vdW": 0.0, "RPBE": 0.0}, {"member": "Mo(CO)6", "note": "On a nitride the model has only some of the states through which a real cycle may run, and the metal has to lose its halogens and organic ligands before it joins the film. That can decide the outcome, so a lack of growth may be false. In rev-vdW-DF2 a deposit of another composition grows at 225 to 625 °C, which doesn't count as the film. At 225 °C the solids gain 0 N for each Mo. Any metal from the precursor by itself grows at this compound face's rates, though it would soon cover the face, so such growth may be false. The precursor's carbon has no sink in the model's main runs, so any that stays shuts the face, and limits the growth by assumption. A lack of deposition by the precursor alone, or a window's upper end, is therefore no sign that it's stable. In the other limit, if its carbon can also become graphite with no barrier, which may be too easy, the precursor alone first goes on depositing at 225 °C in rev-vdW-DF2. Only bare C atoms and chains become graphite, so any other fragments can jam the face, and delay that by over 100 K.", "rev-vdW-DF2": 0.0, "r²SCAN+rVV10": 0.0, "optB88-vdW": 0.0, "RPBE": 0.0}, {"member": "Mo(N(CH3)2)4", "note": "On a nitride the model has only some of the states through which a real cycle may run, and the metal has to lose its halogens and organic ligands before it joins the film. That can decide the outcome, so a lack of growth may be false. The precursor's carbon has no sink in the model's main runs, so any that stays shuts the face, and limits the growth by assumption. A lack of deposition by the precursor alone, or a window's upper end, is therefore no sign that it's stable. In the other limit, if its carbon can also become graphite with no barrier, which may be too easy, the precursor alone first goes on depositing at 300 °C in rev-vdW-DF2. Only bare C atoms and chains become graphite, so any other fragments can jam the face, and delay that by over 100 K. Near or below the simulated amounts of C*, DFT's layers rebuild the face or react, so their saturation is unsure, and a real face may go on reacting.", "rev-vdW-DF2": 0.0, "r²SCAN+rVV10": 0.0, "optB88-vdW": 0.0, "RPBE": 0.0}, {"member": "Mo(PF3)6", "note": "On a nitride the model has only some of the states through which a real cycle may run, and the metal has to lose its halogens and organic ligands before it joins the film. That can decide the outcome, so a lack of growth may be false.", "rev-vdW-DF2": 0.0, "r²SCAN+rVV10": 0.0, "optB88-vdW": 0.0, "RPBE": 0.0}, {"member": "MoBr4", "note": "On a nitride the model has only some of the states through which a real cycle may run, and the metal has to lose its halogens and organic ligands before it joins the film. That can decide the outcome, so a lack of growth may be false. In rev-vdW-DF2 a deposit of another composition grows at 350 to 650 °C, which doesn't count as the film. At 350 °C the solids gain 0 N for each Mo. Any metal from the precursor by itself grows at this compound face's rates, though it would soon cover the face, so such growth may be false.", "rev-vdW-DF2": 0.0, "r²SCAN+rVV10": 0.0, "optB88-vdW": 0.0, "RPBE": 0.0}, {"member": "MoCl4", "note": "On a nitride the model has only some of the states through which a real cycle may run, and the metal has to lose its halogens and organic ligands before it joins the film. That can decide the outcome, so a lack of growth may be false.", "rev-vdW-DF2": 0.0, "r²SCAN+rVV10": 0.0, "optB88-vdW": 0.0, "RPBE": 0.0}, {"member": "MoCl5", "note": "On a nitride the model has only some of the states through which a real cycle may run, and the metal has to lose its halogens and organic ligands before it joins the film. That can decide the outcome, so a lack of growth may be false.", "rev-vdW-DF2": 0.0, "r²SCAN+rVV10": 0.0, "optB88-vdW": 0.0, "RPBE": 0.0}, {"member": "MoF5", "note": "On a nitride the model has only some of the states through which a real cycle may run, and the metal has to lose its halogens and organic ligands before it joins the film. That can decide the outcome, so a lack of growth may be false. Any metal from the precursor by itself grows at this compound face's rates, though it would soon cover the face, so such growth may be false. MoF4 leaves as fast as its vapour pressure in the model allows at 225 to 300 °C in r²SCAN+rVV10; 200 to 250 °C in optB88-vdW. That rate is an upper bound, and the pressure can be several powers of ten off, so any etching, onset or end of growth there is unsure.", "rev-vdW-DF2": 0.0, "r²SCAN+rVV10": 0.0, "optB88-vdW": 0.0, "RPBE": 0.0}, {"member": "MoF6", "note": "On a nitride the model has only some of the states through which a real cycle may run, and the metal has to lose its halogens and organic ligands before it joins the film. That can decide the outcome, so a lack of growth may be false.", "rev-vdW-DF2": 0.0, "r²SCAN+rVV10": 0.0, "optB88-vdW": 0.0, "RPBE": 0.0}, {"member": "MoH2Cp2", "note": "On a nitride the model has only some of the states through which a real cycle may run, and the metal has to lose its halogens and organic ligands before it joins the film. That can decide the outcome, so a lack of growth may be false. As the precursor lands, a ligand already lets go of much of its hold on the metal, so its binding includes that, and its first barriers aren't those of the whole molecule. Whether a search finds such a form is partly chance, and can make similar precursors' binding differ by over 2 eV. The precursor's carbon has no sink in the model's main runs, so any that stays shuts the face, and limits the growth by assumption. A lack of deposition by the precursor alone, or a window's upper end, is therefore no sign that it's stable. In the other limit, if its carbon can also become graphite with no barrier, which may be too easy, the precursor alone first goes on depositing at 300 °C in rev-vdW-DF2. Only bare C atoms and chains become graphite, so any other fragments can jam the face, and delay that by over 100 K.", "rev-vdW-DF2": 0.0, "r²SCAN+rVV10": 0.0, "optB88-vdW": 0.0, "RPBE": 0.0}, {"member": "MoI4", "note": "On a nitride the model has only some of the states through which a real cycle may run, and the metal has to lose its halogens and organic ligands before it joins the film. That can decide the outcome, so a lack of growth may be false. In rev-vdW-DF2 a deposit of another composition grows at 275 to 650 °C, which doesn't count as the film. At 275 °C the solids gain 0 N for each Mo. Any metal from the precursor by itself grows at this compound face's rates, though it would soon cover the face, so such growth may be false. MoI3 leaves as fast as its vapour pressure in the model allows at 400 to 450 °C in rev-vdW-DF2; 425 to 575 °C in r²SCAN+rVV10; 425 to 500 °C in optB88-vdW. That rate is an upper bound, and the pressure can be several powers of ten off, so any etching, onset or end of growth there is unsure. In rev-vdW-DF2 MoI4's dose is over 10,000 times its vapour pressure at 50 to 75 °C, so it would probably just condense there. The model doesn't let it, so any growth there may be false.", "rev-vdW-DF2": 0.0, "r²SCAN+rVV10": 0.0, "optB88-vdW": 0.0, "RPBE": 0.0}, {"member": "MoO2Br2", "note": "On a nitride the model has only some of the states through which a real cycle may run, and the metal has to lose its halogens and organic ligands before it joins the film. That can decide the outcome, so a lack of growth may be false. In rev-vdW-DF2 a deposit of another composition grows at 525 to 575 °C, which doesn't count as the film. At 525 °C the solids gain 1.1 N for each Mo. MoO2Br or MoOBr2 leaves as fast as its vapour pressure in the model allows at 475 °C in rev-vdW-DF2; 375 and 500 to 575 °C in r²SCAN+rVV10; 500 to 525 °C in optB88-vdW. That rate is an upper bound, and the pressure can be several powers of ten off, so any etching, onset or end of growth there is unsure.", "rev-vdW-DF2": 0.0, "r²SCAN+rVV10": 0.0, "optB88-vdW": 0.0, "RPBE": 0.0}, {"member": "MoO2Cl2", "note": "On a nitride the model has only some of the states through which a real cycle may run, and the metal has to lose its halogens and organic ligands before it joins the film. That can decide the outcome, so a lack of growth may be false. In rev-vdW-DF2 a deposit of another composition grows at 525 to 575 °C, which doesn't count as the film. At 525 °C the solids gain 0.97 N for each Mo. MoO2Cl or MoOCl2 leaves as fast as its vapour pressure in the model allows at 450 °C in rev-vdW-DF2; 350 and 500 to 525 °C in r²SCAN+rVV10; 350 and 475 to 525 °C in optB88-vdW. That rate is an upper bound, and the pressure can be several powers of ten off, so any etching, onset or end of growth there is unsure.", "rev-vdW-DF2": 0.0, "r²SCAN+rVV10": 0.0, "optB88-vdW": 0.0, "RPBE": 0.0}, {"member": "MoOCl4", "note": "On a nitride the model has only some of the states through which a real cycle may run, and the metal has to lose its halogens and organic ligands before it joins the film. That can decide the outcome, so a lack of growth may be false.", "rev-vdW-DF2": 0.0, "r²SCAN+rVV10": 0.0, "optB88-vdW": 0.0, "RPBE": 0.0}], "agreement": {"margin": 25.0, "all methods but RPBE": {"on_each_member's_sign": {"agree": 0, "disagree": 0, "too_close_to_tell": 15}, "on_each_pair's_order": {"agree": 0, "disagree": 0, "too_close_to_tell": 105}}, "all methods": {"on_each_member's_sign": {"agree": 0, "disagree": 0, "too_close_to_tell": 15}, "on_each_pair's_order": {"agree": 0, "disagree": 0, "too_close_to_tell": 105}}, "r²SCAN+rVV10 against rev-vdW-DF2": {"on_each_member's_sign": {"agree": 0, "disagree": 0, "too_close_to_tell": 15}, "on_each_pair's_order": {"agree": 0, "disagree": 0, "too_close_to_tell": 105}, "mean_difference": 0.0, "mean_absolute_difference_as_percent_of_the_mean_size": null, "mean_absolute_difference_in_changes_between_members_as_percent_of_their_mean_size": null}, "optB88-vdW against rev-vdW-DF2": {"on_each_member's_sign": {"agree": 0, "disagree": 0, "too_close_to_tell": 15}, "on_each_pair's_order": {"agree": 0, "disagree": 0, "too_close_to_tell": 105}, "mean_difference": 0.0, "mean_absolute_difference_as_percent_of_the_mean_size": null, "mean_absolute_difference_in_changes_between_members_as_percent_of_their_mean_size": null}, "RPBE against rev-vdW-DF2": {"on_each_member's_sign": {"agree": 0, "disagree": 0, "too_close_to_tell": 15}, "on_each_pair's_order": {"agree": 0, "disagree": 0, "too_close_to_tell": 105}, "mean_difference": 0.0, "mean_absolute_difference_as_percent_of_the_mean_size": null, "mean_absolute_difference_in_changes_between_members_as_percent_of_their_mean_size": null}}}]}